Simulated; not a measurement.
{"material": "Fm-3m Pb(111) on I4/mmm Pr₂O₂Te(101)", "family": "metals on semiconductors and insulators", "design": {"substrate": "Pr2O2Te", "film": "Pb", "fit": 1}, "method": "One abrupt interface between two stoichiometric slabs in vacuum, at 0 K, with the film strained to the substrate. Indices are on the axes of each space group's standard setting. Each crystal was relaxed beforehand in r²SCAN+rVV10 in VASP. The learned potential PET-MAD ranked its faces and endings, and with D3 chose the arrangement, and but for magnetic metals and some other magnets set the film's thinning and inner displacements and each slab's far face, which DFT holds as they are. r²SCAN+rVV10 in our DFT code (PAW, 480 eV, dipole correction) relaxed up to 6 Å on each side of the interface, and the same atoms of each slab alone, for up to three pairs of endings. The values are those of the pair with the highest work of separation less the cost of its two cuts, which is the potential's less what the bare slabs gain in DFT. Band edges are those of the unstrained bulk crystals in HSE06, plus any spin–orbit shift from r²SCAN in VASP, lined up by the atoms' potentials in each slab's middle, and followed to the interface along any field there.", "check_against_measurements": {"summary": "The barriers were compared with published measurements on 249 pairs, whatever face was measured and with a pair's two barriers related by its measured gap, and were 0.45 eV off for electrons and 0.53 for holes (root mean square), with the largest misses on wide gaps. Their differences between two substrates under one metal beat predicting none, though for electrons only narrowly without the gaps of over 5 eV, but those between two metals on one substrate didn't: they were 0.44 eV off against 0.38, though 70% of those measured at 0.2 eV or more had the right sign. The works were compared with those of 62 pairs, mostly from liquid drops on ceramics or glass and then raised by 28% (the median by which the solid metals' calculated surface energies exceed their liquids' measured surface tensions), and were 0.76 J/m² too high on average, most of all on nitrides, SiC and diamond, and their differences were worse than predicting none (1.04 against 0.54 J/m²). The dipole is unchecked. Where two metals' barriers were calculated to differ by 0.65 eV or more, the measured difference was typically a third of that, so a ranking of metals is the calculation's, and may not hold in real contacts. The 25 electron barriers that were calculated at 0.6 eV or less, with 1.5 eV or more for holes, were 0.5 eV too low on average. About a fifth of the library was added after this comparison: most of its magnets, ordered alloys and semimetals, every crystal of over 24 atoms, and those with Pr, Nd or a noble gas. Eleven electron barriers with those metals, seven of them Cr's, were then 0.77 eV off, or 0.43 without Cr on BN, which was 2.2 eV too low. Three more were stopped unfinished.", "properties": {"electron barrier": {"bar": "missed, with an error in a change of substrate of 0.63 eV, against a bar of 0.40 and 1.31 for predicting no change", "least_change_taken_as_resolved": "0.65 eV"}, "hole barrier": {"bar": "missed, with an error in a change of substrate of 0.80 eV, against a bar of 0.40 and 1.71 for predicting no change", "least_change_taken_as_resolved": "0.8 eV"}}, "failed": {"a barrier's change between two metals on one substrate": "an error of 0.44 eV, against a bar of 0.40 and 0.38 for predicting no change", "work of separation": "an error in a change of 1.04 J/m², against a bar of 0.45 and 0.54 for predicting no change"}}, "known_limit": "Against measurements of liquid metals on crystals with a gap, this method's works of separation did worse than predicting no change. They are those of ideal, clean faces, and can be many times the measured ones, above all on diamond, SiC and nitrides.", "warnings": ["The 4f electrons of Pr are held in the core, as for a trivalent atom, by pslibrary's PAW files with an added f projector that was set by agreement with VASP.", "In real Pr₂O₂Te, 4f levels can lie inside this gap, which may then be narrower, and neither code has them.", "Nothing tests how far the two crystals would react in time, or whether this interface could be grown. Other faces, endings or oxygen contents can give very different values."], "substrate": {"formula": "Pr2O2Te", "space_group": "I4/mmm", "lattice_lengths_A": [4.078, 4.078, 12.969], "face": "(101)", "cells_in_the_ending": 1, "outer_planes_before_relaxing": "Pr, O at 0.4 Å, Te at 1.3 Å, O at 2.3 Å", "on_the_relaxed_bare_face": "each element's outermost atom lies at a depth of 0.0 Å for Pr, 0.1 Å for O and 1.1 Å for Te", "hse06_gap_eV": 2.25, "r2scan_rvv10_gap_without_spin_orbit_coupling_eV": 2.06, "spin_orbit_coupling_included": true, "bare_ionisation_energy_eV": 3.15, "bare_electron_affinity_eV": 0.9}, "film": {"formula": "Pb", "space_group": "Fm-3m", "lattice_lengths_A": [4.963, 4.963, 4.963], "face": "(111)", "cells_in_the_ending": 1, "outer_planes_before_relaxing": "Pb, Pb at 2.9 Å", "note": "The lattice lengths are the unstrained crystal's, and the bare levels the strained film's.", "bare_work_function_eV": 3.83}, "fit": "8 cells of Pb(111) on 3 of Pr₂O₂Te(101), with [21-3] along [1-3-1], in 83.2 Å² and 115 atoms; the film is strained by +0.7% and −3.1% in the plane and +1.7% along its normal", "values": {"electron_barrier_eV": 1.33, "hole_barrier_eV": 0.92, "work_of_separation_J_per_m2": 0.63, "shortest_distance_across_A": 3.04, "interface_dipole_eV": 1.6}, "standard_errors": {}, "definitions": {"electron_barrier_eV": "The substrate's conduction edge less the Fermi level.", "hole_barrier_eV": "The Fermi level less the substrate's valence edge.", "work_of_separation_J_per_m2": "The energy to part the interface into two relaxed slabs, with the film still strained.", "shortest_distance_across_A": "The shortest distance between an atom of the substrate and one of the film.", "interface_dipole_eV": "How far joining raises the film's levels against the substrate's, from where a common vacuum level puts them."}, "search": ["the learned potential PET-MAD, with D3's dispersion, relaxed 32 placings, and has a work of separation of 0.55 J/m² for this one", "Pr₂O₂Te ends, before relaxing and in one cell of its face, in Pr, O at 0.4 Å, Te at 1.3 Å, O at 2.3 Å", "the potential has no spin, and was given La in place of Pr"], "other_endings": [], "bonding": "shortest distance across 3.04 Å (Pb–O, the film's atom first); contacts within 1.17 times their covalent radii and 0.7 Å of both atoms' shortest: Pb–Te 2.4 per nm² at 3.15–3.20 Å, Pb–Pr 7.2 per nm² at 3.42–3.95 Å", "structure": {"cell_A": [[-6.118, -6.798, 0.0], [6.118, -6.798, 0.0], [0.0, 0.0, 46.08]], "symbols": "Pr O Te O Pr Pr O Te O Pr Pr O Te O Pr Pr O Te O Pr Pr O Te O Pr Pr O Te O Pr Pr O Te O Pr Pr O Te O Pr Pr O Te O Pr Pr O Te O Pr Pr O Te O Pr Pr O Te O Pr Pr O Te O Pr Pr O Te O Pr Pr O Te O Pr Pb Pb Pb Pb Pb Pb Pb Pb Pb Pb Pb Pb Pb Pb Pb Pb Pb Pb Pb Pb Pb Pb Pb Pb Pb Pb Pb Pb Pb Pb Pb Pb Pb Pb Pb Pb Pb Pb Pb Pb", "substrate_atoms": 75, "positions_from_the_learned_potential_A": [[-2.04, -6.39, 6.82], [-0.0, -5.38, 6.96], [4.08, -8.83, 7.89], [-2.04, -5.68, 8.94], [0.0, -4.5, 9.2], [-0.0, -0.62, 10.57], [0.0, -6.23, 10.88], [-2.04, -3.13, 11.87], [-0.0, -0.03, 12.85], [0.0, -5.71, 13.2], [-0.0, -1.77, 14.44], [4.08, -7.44, 14.79], [-2.04, -4.35, 15.76], [-0.0, -1.26, 16.74], [4.08, -6.93, 17.09], [-0.0, -3.0, 18.33], [4.08, -8.67, 18.68], [-2.04, -5.57, 19.66], [-0.0, -2.44, 20.64], [4.08, -8.09, 20.96], [-0.01, -4.19, 22.31], [-2.04, -3.0, 22.57], [-2.04, -6.72, 23.61], [0.0, -3.38, 24.48], [-2.04, -2.4, 24.81], [2.04, -6.39, 6.82], [4.08, -5.38, 6.96], [-4.08, -8.83, 7.89], [2.04, -5.68, 8.94], [-2.04, -11.3, 9.2], [-2.04, -7.42, 10.57], [4.08, -6.23, 10.88], [2.04, -3.13, 11.87], [-2.04, -6.83, 12.85], [4.08, -5.71, 13.2], [-2.04, -8.57, 14.44], [-4.08, -7.44, 14.79], [2.04, -4.35, 15.76], [-2.04, -8.06, 16.74], [-4.08, -6.93, 17.09], [-2.04, -9.79, 18.33], [-4.08, -8.67, 18.68], [2.04, -5.57, 19.66], [-2.04, -9.25, 20.63], [-4.07, -8.09, 20.97], [-2.04, -11.0, 22.28], [2.04, -3.04, 22.54], [2.0, -6.64, 23.7], [-2.03, -10.23, 24.49], [2.06, -2.4, 24.75], [-0.0, -13.19, 6.82], [-4.08, -5.38, 6.96], [0.0, -8.83, 7.89], [0.0, -12.47, 8.94], [2.04, -11.3, 9.2], [2.04, -7.42, 10.57], [-4.08, -6.23, 10.88], [-0.0, -9.93, 11.87], [2.04, -6.83, 12.85], [-4.08, -5.71, 13.2], [2.04, -8.57, 14.44], [-0.0, -7.44, 14.79], [-0.0, -11.15, 15.76], [2.04, -8.06, 16.74], [0.0, -6.93, 17.09], [2.04, -9.79, 18.33], [-0.0, -8.67, 18.68], [-0.0, -12.37, 19.66], [2.05, -9.24, 20.64], [-0.01, -8.09, 20.96], [2.06, -10.99, 22.31], [-0.0, -9.84, 22.53], [0.03, -13.45, 23.7], [2.04, -10.18, 24.48], [-0.02, -9.19, 24.74], [-0.31, -7.43, 39.26], [0.74, -9.15, 36.45], [1.84, -7.45, 33.49], [-0.11, -7.42, 30.49], [1.13, -9.27, 27.98], [-3.37, -5.74, 39.26], [-2.32, -7.45, 36.45], [-1.22, -5.75, 33.49], [-3.21, -5.75, 30.51], [-2.02, -7.36, 27.55], [2.75, -5.74, 39.26], [3.8, -7.45, 36.45], [4.9, -5.75, 33.49], [2.91, -5.69, 30.55], [4.05, -7.32, 27.93], [-0.31, -4.04, 39.26], [0.74, -5.75, 36.45], [1.84, -4.05, 33.49], [-0.13, -4.08, 30.6], [1.23, -5.99, 26.76], [2.75, -9.13, 39.26], [-2.32, -4.05, 36.45], [-1.22, -2.35, 33.49], [2.98, -9.13, 30.66], [-2.03, -4.17, 27.9], [-3.37, -9.13, 39.26], [-2.32, -10.84, 36.45], [-1.22, -9.15, 33.49], [-3.08, -9.11, 30.55], [-2.05, -10.83, 27.66], [-0.31, -0.64, 39.26], [0.74, -2.35, 36.45], [-4.28, -7.45, 33.49], [-0.08, -0.61, 30.6], [0.9, -2.4, 27.99], [-0.31, -10.83, 39.26], [0.74, -12.54, 36.45], [1.84, -10.85, 33.49], [-0.14, -10.87, 30.61], [-5.35, -5.99, 26.75]], "relaxed_positions_A": [[-2.04, -6.39, 6.82], [0.0, -5.38, 6.96], [4.08, -8.83, 7.89], [-2.04, -5.68, 8.94], [0.0, -4.5, 9.2], [-0.0, -0.62, 10.57], [0.0, -6.23, 10.88], [-2.04, -3.13, 11.87], [0.0, -0.03, 12.85], [0.0, -5.71, 13.2], [0.0, -1.77, 14.44], [4.08, -7.44, 14.79], [-2.04, -4.35, 15.76], [0.0, -1.26, 16.74], [4.08, -6.93, 17.09], [0.0, -3.0, 18.33], [4.08, -8.67, 18.68], [-2.04, -5.57, 19.66], [-0.0, -2.46, 20.64], [4.08, -8.12, 20.94], [-0.01, -4.18, 22.32], [-2.04, -3.01, 22.56], [-2.05, -6.73, 23.54], [0.01, -3.42, 24.53], [-2.04, -2.4, 24.77], [2.04, -6.39, 6.82], [4.08, -5.38, 6.96], [-4.08, -8.83, 7.89], [2.04, -5.68, 8.94], [-2.04, -11.3, 9.2], [-2.04, -7.42, 10.57], [4.08, -6.23, 10.88], [2.04, -3.13, 11.87], [-2.04, -6.83, 12.85], [4.08, -5.71, 13.2], [-2.04, -8.57, 14.44], [-4.08, -7.44, 14.79], [2.04, -4.35, 15.76], [-2.04, -8.06, 16.74], [-4.08, -6.93, 17.09], [-2.04, -9.79, 18.33], [-4.08, -8.67, 18.68], [2.04, -5.57, 19.66], [-2.04, -9.28, 20.62], [-4.07, -8.11, 20.95], [-2.04, -10.98, 22.3], [2.04, -3.05, 22.54], [2.01, -6.69, 23.62], [-2.04, -10.25, 24.54], [2.06, -2.36, 24.72], [0.0, -13.19, 6.82], [-4.08, -5.38, 6.96], [0.0, -8.83, 7.89], [0.0, -12.47, 8.94], [2.04, -11.3, 9.2], [2.04, -7.42, 10.57], [-4.08, -6.23, 10.88], [0.0, -9.93, 11.87], [2.04, -6.83, 12.85], [-4.08, -5.71, 13.2], [2.04, -8.57, 14.44], [0.0, -7.44, 14.79], [0.0, -11.15, 15.76], [2.04, -8.06, 16.74], [0.0, -6.93, 17.09], [2.04, -9.79, 18.33], [0.0, -8.67, 18.68], [0.0, -12.37, 19.66], [2.04, -9.26, 20.63], [-0.01, -8.11, 20.95], [2.05, -10.98, 22.31], [-0.01, -9.85, 22.53], [0.01, -13.48, 23.62], [2.03, -10.21, 24.51], [-0.01, -9.17, 24.71], [-0.16, -7.4, 39.24], [0.89, -9.11, 36.44], [2.0, -7.42, 33.48], [-0.15, -7.4, 30.42], [1.09, -9.19, 27.94], [-3.21, -5.7, 39.24], [-2.16, -7.42, 36.44], [-1.06, -5.72, 33.48], [-3.21, -5.75, 30.53], [-1.89, -7.34, 27.47], [2.9, -5.7, 39.24], [3.95, -7.42, 36.44], [5.06, -5.72, 33.48], [2.89, -5.65, 30.5], [4.03, -7.3, 27.8], [-0.16, -4.01, 39.24], [0.89, -5.72, 36.44], [2.0, -4.02, 33.48], [-0.14, -4.07, 30.58], [1.12, -5.9, 26.59], [2.9, -9.1, 39.24], [-2.16, -4.02, 36.44], [-1.06, -2.32, 33.48], [3.02, -9.08, 30.6], [-2.05, -4.13, 27.89], [-3.21, -9.1, 39.24], [-2.16, -10.81, 36.44], [-1.06, -9.12, 33.48], [-3.1, -9.11, 30.47], [-2.05, -10.83, 27.53], [-0.16, -0.61, 39.24], [0.89, -2.32, 36.44], [-4.12, -7.42, 33.48], [-0.13, -0.6, 30.52], [0.82, -2.34, 27.91], [-0.16, -10.8, 39.24], [0.89, -12.51, 36.44], [2.0, -10.82, 33.48], [-0.13, -10.87, 30.57], [-5.36, -5.95, 26.59]], "largest_force_eV_per_A": 0.036}, "run_times": ["structure search with the learned potential PET-MAD and D3 (115 atoms): 146 s on 16 vCPUs (AMD EPYC).", "r²SCAN+rVV10 potentials and edges of a bulk crystal in our DFT code (5 atoms): 6 s on 16 vCPUs (AMD EPYC).", "HSE06 band edges of a bulk crystal in our DFT code (5 atoms): 37 s on 16 vCPUs (Intel Xeon).", "r²SCAN+rVV10 relaxation of a slab in our DFT code, 3 runs (40 to 115 atoms): 52 to 313 s each on 16 vCPUs (AMD EPYC, Intel Xeon).", "r²SCAN+rVV10 single point of a slab in our DFT code, 3 runs (40 to 115 atoms): 56 to 442 s each on 16 vCPUs (Intel Xeon)."]}